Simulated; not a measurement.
{"formula": "La3ZrAl8", "space_group": "R3m", "property": "orbital make-up of the electronic states", "method": {"name": "r²SCAN, with Löwdin's projections of the states", "program": "our DFT code", "known_error": "In our tests on 61 crystals, our DFT code and VASP agreed within 0.05 eV on a centre and 1 point on a share nine times in ten, but another choice of orbitals often changes a share by 10 to 60% of itself, and typically moves a centre by 0.1 eV, or by 0.3 for an early metal's d and 0.7 for a metal's p."}, "notes": ["Our DFT code projects the states on free atoms' orbitals, made orthogonal by Löwdin's method, and our own script averages over energy, so counts and shares are approximate.", "A shell's centre is the mean energy of the middle 80% of its filled states, over all its element's atoms, and its marks are the means around their 10% and 90% points. Its count includes its share of the bonds, so a formally empty shell has one too.", "Energies are from the Fermi level, and states are counted down to −12 eV, or −17 for La 5d, Zr 4d and Al 3p. A shell may have gaps between its marks, so its centre is a mean and needn't be a level. Weight in a distant band can pull a mark far out, and the centre too.", "Densities of states are of both spins, and are converged to about 5%, except beside narrow peaks and in dips. Those at the Fermi level are averaged over about 0.1 eV, so beside a steep edge they take in its tail.", "The rest of the states lies in shells that aren't named, such as most elements' outer s, or in no orbital, as between the atoms. Most metals' empty p shells aren't projected on, so their neighbours' counts and shares take in part of that weight.", "The d shell of La is wide enough to take in part of the neighbours' states, so its weight in the filled states and at the Fermi level can be too high.", "The f shell of La is empty in the free atom, so its count is mixed in from other states, and its weight in the filled states and at the Fermi level depends much on the projection."], "structure": {"cell": {"a": 5.638, "c": 27.735}, "sites": [["La", "3a", 0, 0, 0], ["La", "3a", 0, 0, 0.1248], ["La", "3a", 0, 0, 0.4982], ["Zr", "3a", 0, 0, 0.6245], ["Al", "3a", 0, 0, 0.3113], ["Al", "3a", 0, 0, 0.8127], ["Al", "9b", 0.1657, 0.8343, 0.8983], ["Al", "9b", 0.168, 0.832, 0.3917]], "relaxed_in": "r²SCAN", "starting_structure": "a guess, made by putting other elements into a known structure and scaling its cell"}, "values": {"filled_shells": {"La 5d": {"electrons_per_atom": 2.5, "centre_eV": -2.12, "lower_mark_eV": -5.6, "upper_mark_eV": -0.3}, "La 4f": {"electrons_per_atom": 0.2, "centre_eV": -1.4, "lower_mark_eV": -3.9, "upper_mark_eV": -0.2}, "Zr 4d": {"electrons_per_atom": 3.0, "centre_eV": -1.51, "lower_mark_eV": -4.5, "upper_mark_eV": -0.2}, "Al 3p": {"electrons_per_atom": 2.1, "centre_eV": -3.01, "lower_mark_eV": -7.2, "upper_mark_eV": -0.7}}, "states_at_the_fermi_level_per_eV_per_atom": 0.51, "mean_states_per_eV_per_atom_in_ranges_from_the_fermi_level": {"−1.5 to 0 eV": 0.53, "−0.3 to 0 eV": 0.58, "0 to 0.3 eV": 0.39, "0 to 1.5 eV": 0.64}, "shares_at_the_fermi_level_percent": {"La 5d": 34, "Al 3p": 31, "Zr 4d": 19, "La 4f": 4, "the rest": 12}, "states_at_the_fermi_level_per_eV_per_atom_of_its_element": {"La 5d": 0.69, "La 4f": 0.072, "Zr 4d": 1.17, "Al 3p": 0.24}}, "ground_state": {"method": "r²SCAN", "program": "our DFT code", "energy_above_hull_meV_per_atom": 67, "magnetic_order": "none"}, "notes_on_the_results": {"notes": ["Within 1.5 eV of the Fermi level the density of states, per eV and atom and averaged over about 0.1 eV, is highest (0.88) at +1.35 eV. Within 1.5 eV of the Fermi level it is lowest (0.36) at −1.25 eV."]}, "run_times": {"this_property": ["Our DFT code, r²SCAN single point with density of states (12 atoms, 8×8×8 k-mesh, 14×14×14 k-mesh for the density of states): 53 s on 16 vCPUs (AMD EPYC)."]}}